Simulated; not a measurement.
{"formula": "RbRe2O2F9", "space_group": "P2/c", "property": "magnetic ordering temperature, exchange couplings and magnons", "method": {"name": "r²SCAN+rVV10 fit to collinear orders' energies, with a classical Monte Carlo", "program": "The DFT code and UppASD 6.0.2", "known_error": "On insulators in our tests, it came within a quarter of the measured ordering temperature for 8 of 17, and was mostly too high."}, "notes": ["These values belong to the calculated collinear order, which may well not be the real one, and another order would have others.", "The couplings are from the energies of collinear orders, with the relaxed crystal held. 14 runs were made, in cells of up to 56 atoms. The k-meshes have 16 to 24 points.", "The model leaves out anisotropy, which can hold a collinear order against a small gain.", "The Curie–Weiss temperature is much rougher than an ordering temperature, and can have the wrong sign where couplings compete.", "A coupling's neighbours are the number of such pairs that an atom of its first site has, on average.", "With the same couplings, quantum spins S would have mean-field and Curie–Weiss temperatures (S + 1)/S times as large as these classical ones.", "The values leave out spin–orbit coupling.", "The remaining notes are on the crystal's structure and ground state.", "Without a U, the gap in r²SCAN+rVV10 of a compound with moments on an open d shell can be several times too narrow.", "With spin–orbit coupling a gap in r²SCAN+rVV10 is usually too narrow, so it needn't be nearer the real one than the gap without.", "The magnetic orders were compared without spin–orbit coupling, which is strong on Re, and can change which is lowest.", "r²SCAN+rVV10 can choose the wrong magnetic order, or give one to a crystal that really has none."], "caution": "Some of these results are doubtful; see the notes after them.", "values": {"curie_temperature_K": null, "mean_field_temperature_K": null, "curie_weiss_temperature_K": -1.4, "model_keeps_the_order": false, "magnon_bandwidth_meV": null, "mean_spins_with_what_they_induce_μB": {"Re": 1.0}, "chief_couplings": [{"pair": "Re–Re", "distance_Å": 4.02, "neighbours": 1, "spins": "half opposed", "J_meV": 0.02}, {"pair": "Re–Re", "distance_Å": 4.61, "neighbours": 1, "spins": "half opposed", "J_meV": -0.03}, {"pair": "Re–Re", "distance_Å": 4.67, "neighbours": 1, "spins": "half opposed", "J_meV": -0.3}, {"pair": "Re–Re", "distance_Å": 4.97, "neighbours": 1, "spins": "half opposed", "J_meV": -0.02}, {"pair": "Re–Re", "distance_Å": 5.03, "neighbours": 1, "spins": "half opposed", "J_meV": 0.02}, {"pair": "Re–Re", "distance_Å": 5.08, "neighbours": 2, "spins": "parallel", "J_meV": 0.09}, {"pair": "Re–Re", "distance_Å": 5.69, "neighbours": 2, "spins": "parallel", "J_meV": -0.12}]}, "structure": {"cell": {"a": 5.69, "b": 5.08, "c": 14.505, "beta": 106.96}, "sites": [["Rb", "2e", 0, 0.1691, 0.25], ["Re", "4g", 0.3558, 0.2553, 0.6058], ["O", "4g", 0.2414, 0.3802, 0.4965], ["F", "2f", 0.5, 0.8975, 0.25], ["F", "4g", 0.1147, 0.3634, 0.6633], ["F", "4g", 0.2009, 0.0754, 0.0908], ["F", "4g", 0.3597, 0.0875, 0.9051], ["F", "4g", 0.4427, 0.4634, 0.3353]], "relaxed_in": "r²SCAN+rVV10", "starting_structure": "a guess, made by putting other elements into another crystal's structure, and relaxing or resizing it with learned potentials"}, "ground_state": {"method": "r²SCAN+rVV10", "program": "dft", "energy_above_hull_meV_per_atom": 0, "magnetic_order": "ferrimagnetic", "kind_of_order_is_decided_in_this_method": false}, "notes_on_the_results": {"notes": ["They are fitted to E = −Σ J e·e over pairs of unit vectors, so a positive J favours parallel spins. There are 7 couplings, out to 5.7 Å, which take in those of longer bonds. The fit misses the energies by 0.01 meV per spin, where those energies span 0.69 meV per spin. One of the orders lies 0.38 meV per spin below the calculated order.", "All of one atom's couplings add up to: Re −0.05 meV. In such a sum each counts as positive where it favours this order. In the model, parallel spins lie 0.15 meV per spin above this order, with the structure held.", "Cooled in UppASD, the model ends in another collinear order, 0.40 meV per spin below this order. In that state the Re–Re pairs at 4.67 Å that are parallel in this order have a mean cosine of −1.00, and the Re–Re pairs at 5.69 Å that are parallel in this order have a mean cosine of −1.00.", "In a classical Monte Carlo (UppASD) the cooled state orders at 1.7 K, against 2.9 K in mean field. Since that state isn't the collinear order that was calculated, neither of its temperatures is given as a value. In a ferrimagnet the Curie–Weiss temperature describes only the susceptibility far above the transition, and says little about the transition itself.", "The remaining notes are on the crystal's structure and ground state.", "The magnetic order is undecided, since the lowest states are too close to rank with confidence.", "The gap depends on the order: in r²SCAN+rVV10 and on the same k-points, another state, with opposed spins and no net moment, has a gap that is 0.05 eV wider."]}, "run_times": {"this_property": ["r²SCAN+rVV10 single point, 14 runs (spin-polarised): from 9 s to 30 s (both of those: 56 atoms, 16 k-points) on 16 vCPUs, summing to 4.3 min.", "UppASD, classical Heisenberg Monte Carlo temperature scan with the model's ground state (4 spins and 18 couplings per cell, supercells of some thousands of spins): 32 s on 16 vCPUs (Intel Xeon).", "Together these used 78 vCPU-minutes."]}}